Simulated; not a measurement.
{"formula": "RaBi6O4(PO4)4", "space_group": "P-1", "property": "Bader charges", "method": {"name": "r²SCAN, with Bader's analysis of the density", "program": "our DFT code", "known_error": "In our tests on over 100 crystals, our DFT code's and VASP's mean charges of an element differed by 0.01 e in the median, and by about 0.3 e at most, in perchlorates, where our DFT code's match a calculation with all the electrons."}, "notes": ["Sites are numbered by element in the order of the structure's list, and are given only where an element's atoms differ by 0.05 e or more.", "A Bader charge is not an oxidation state: in a salt it's usually smaller, and in an alloy it also counts how the atoms share the space.", "Our own script averages the atoms' charges, and gives any maximum of the density on a bond between two like atoms of a non-metal or metalloid to those atoms.", "The values leave out spin–orbit coupling.", "The remaining notes are on the crystal's structure and ground state.", "Nearly all the compounds of Ra from which the hull is built are copies of like elements' compounds, so a missing competing phase is likelier than usual.", "With spin–orbit coupling a gap in r²SCAN is usually too narrow, so it needn't be nearer the real one than the gap without."], "structure": {"cell": {"a": 7.136, "b": 7.709, "c": 9.208, "alpha": 107.93, "beta": 92.18, "gamma": 111.65}, "sites": [["Ra", "1a", 0, 0, 0], ["Bi", "2i", 0.206, 0.6916, 0.6682], ["Bi", "2i", 0.3241, 0.114, 0.5084], ["Bi", "2i", 0.4357, 0.7888, 0.0801], ["P", "2i", 0.0432, 0.2744, 0.7524], ["P", "2i", 0.3577, 0.4127, 0.266], ["O", "2i", 0.0387, 0.7734, 0.4193], ["O", "2i", 0.1349, 0.8152, 0.1669], ["O", "2i", 0.1446, 0.2953, 0.2926], ["O", "2i", 0.1529, 0.5023, 0.833], ["O", "2i", 0.1925, 0.1706, 0.7554], ["O", "2i", 0.3348, 0.9007, 0.8985], ["O", "2i", 0.3689, 0.3432, 0.092], ["O", "2i", 0.4022, 0.6368, 0.3229], ["O", "2i", 0.4387, 0.9654, 0.6313], ["O", "2i", 0.4834, 0.6249, 0.6424]], "relaxed_in": "r²SCAN", "starting_structure": "a guess, made by putting other elements into another crystal's structure, with its cell estimated from like compounds, by learned potentials and a fit to DFT's volumes"}, "values": {"mean_charges_e": {"Ra": 1.69, "Bi": 2.06, "P": 3.86, "O": -1.47}, "charges_of_unlike_sites_e": {"Bi1": 2.04, "Bi2": 2.03, "Bi3": 2.1, "O1": -1.54, "O2": -1.55, "O3": -1.56, "O4": -1.52, "O5": -1.53, "O6": -1.24, "O7": -1.55, "O8": -1.51, "O9": -1.23, "O10": -1.52}, "mean_basin_volumes_Å3": {"Ra": 25.1, "Bi": 18.4, "P": 2.8, "O": 14.7}}, "ground_state": {"method": "r²SCAN", "program": "our DFT code", "energy_above_hull_meV_per_atom": 0, "magnetic_order": "none"}, "notes_on_the_results": {"notes": ["The remaining notes are on the crystal's structure and ground state.", "Without spin–orbit coupling, a wide gap in r²SCAN of an oxide of Bi is typically within about 10% of the measured edge of absorption."]}, "run_times": {"this_property": ["Our DFT code, r²SCAN single point with Bader charges (31 atoms, 100 k-points): 39 s on 16 vCPUs (Intel Xeon)."]}}